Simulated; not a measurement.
{"formula": "V5GaSi2", "space_group": "I4/mcm", "property": "plasma frequency and Fermi velocity", "method": {"name": "r²SCAN", "program": "The DFT code and BoltzTraP2 26.3.1", "known_error": "In our tests on 28 metals, its plasma frequencies missed the measured ones by 13% in the median and were mostly too high, most of all in the magnets Fe and FeSn, at 1.7 and 2.6 times the measured."}, "notes": ["BoltzTraP2 interpolated the bands from 1076 irreducible k-points. The sums over the Fermi surface are at 300 K, without spin–orbit coupling. The plasma frequency is Drude's, unscreened. All electrons are taken to have one mean free path λ, which isn't calculated. Correlations that make electrons heavier are left out.", "These are the figures of the magnetic order that is given, and can change much with that order."], "caution": "The crystal's structure or ground state is in some doubt; see the notes after the results.", "structure": {"cell": {"a": 9.448, "c": 4.766}, "sites": [["V", "4b", 0, 0.5, 0.25], ["V", "16k", 0.0777, 0.2319, 0], ["Si", "8h", 0.1643, 0.6643, 0], ["Ga", "4a", 0, 0, 0.25]], "relaxed_in": "r²SCAN", "starting_structure": "a guess, made by putting other elements into a structure that a learned potential had relaxed, and scaling its cell"}, "values": {"plasma_frequency_eV": 1.85, "rms_fermi_velocity_1e5_m_per_s": 1.55, "resistivity_times_mean_free_path_1e-16_ohm_m2": 24.2, "lowest_plasma_frequency_eV": 1.71, "highest_plasma_frequency_eV": 1.92, "resistivity_times_mean_free_path_along_best_axis_1e-16_ohm_m2": 23.6, "resistivity_times_mean_free_path_along_worst_axis_1e-16_ohm_m2": 25.7}, "ground_state": {"method": "r²SCAN", "program": "dft", "energy_above_hull_meV_per_atom": 14, "magnetic_order": "antiferromagnetic"}, "notes_on_the_results": {"notes": ["The plasma frequency is 1.92 eV in the ab plane and 1.71 along c, with a root mean square of 1.85. On their own k-mesh, these sums have 0.73 states per eV and atom at the Fermi level.", "The resistivity times λ is 23.6 × 10⁻¹⁶ Ω m² in the ab plane and 25.7 along c, with a harmonic mean of 24.2.", "The remaining notes are on the crystal's structure and ground state.", "DFT often gives a metal weak moments that the real one lacks, so this one's may not be real."]}, "run_times": {"this_property": ["r²SCAN single point with band energies, 8 runs (16 atoms, 648 k-points, spin-polarised): from 45 s (bands at 56 k-points) to 99 s (bands at 538 k-points) on 16 vCPUs, summing to 9.3 min.", "BoltzTraP2, band interpolation and Boltzmann transport, 4 runs (16 atoms, 14 bands): from 4 s (56 irreducible k-points) to 11 s (1,076 irreducible k-points) on 4 vCPUs (AMD EPYC), summing to 24 s.", "Together these used 2.5 vCPU-hours."]}}